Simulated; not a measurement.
{"material": "P-3m1 BaMg₂Sb₂(0001) on Fddd Sc₂S₃(001)", "family": "junctions of semiconductors and insulators", "design": {"substrate": "Sc2S3", "film": "BaMg2Sb2", "fit": 1}, "method": "One abrupt interface between two stoichiometric slabs in vacuum, at 0 K, with the film strained to the substrate. Indices are on the axes of each space group's standard setting. Each crystal was relaxed beforehand in r²SCAN+rVV10 in VASP. The learned potential PET-MAD ranked its faces and endings, and with D3 chose the arrangement, and but for magnetic metals and some other magnets set the film's thinning and inner displacements and each slab's far face, which DFT holds as they are. r²SCAN+rVV10 in our DFT code (PAW, 480 eV, dipole correction) relaxed up to 6 Å on each side of the interface, and the same atoms of each slab alone, for up to three pairs of endings. The values are those of the pair with the highest work of separation less the cost of its two cuts, which is the potential's less what the bare slabs gain in DFT. Band edges are those of the unstrained bulk crystals in HSE06, plus any spin–orbit shift from r²SCAN in VASP, lined up by the atoms' potentials in each slab's middle, and followed to the interface along any field there.", "check_against_measurements": {"summary": "The valence offsets were compared with published measurements on 103 pairs, whatever face was measured, and the conduction offsets on 40, many of them derived from measured gaps. They were 0.91 and 0.93 eV off (root mean square). Half of the valence offsets were within 0.38 eV, but 19 missed by over 1 eV, and the worst by 3.9 eV. Sorted afterwards, those with a face that is said to be made neutral by a partly filled plane, or with a warning of a field, did no better than predicting no change, and those with a gap of over 6 eV were about 1.2 eV off. The work and the dipole are unchecked. About a fifth of the library was added after this comparison: most of its magnets, ordered alloys and semimetals, every crystal of over 24 atoms, and those with Pr, Nd or a noble gas.", "properties": {"valence offset": {"bar": "missed, with a mean error in a change of 0.92 eV, against a bar of 0.35 and 1.76 for predicting no change", "least_change_taken_as_resolved": "0.95 eV"}, "conduction offset": {"bar": "missed, with a mean error in a change of 0.70 eV, against a bar of 0.35 and 1.42 for predicting no change", "least_change_taken_as_resolved": "0.95 eV"}}}, "known_limit": "Our DFT code often warns that a k-mesh, which is shifted off Γ, lacks the crystal's symmetry. For 107 bulk crystals with that warning, the HSE06 gaps were within 0.1 eV of VASP's. Its effect on the slabs is untested.", "warnings": ["Nothing tests how far the two crystals would react in time, or whether this interface could be grown. Other faces, endings or oxygen contents can give very different values."], "caution": "Some of these results are doubtful; see the notes after them.", "substrate": {"formula": "Sc2S3", "space_group": "Fddd", "lattice_lengths_A": [7.385, 10.382, 22.053], "face": "(001)", "cells_in_the_ending": 1, "outer_planes_before_relaxing": "ScS₂, Sc₂S₂ at 1.8 Å", "on_the_relaxed_bare_face": "each element's outermost atom lies at a depth of 0.0 Å for S and 0.3 Å for Sc", "hse06_gap_eV": 1.93, "r2scan_rvv10_gap_without_spin_orbit_coupling_eV": 1.31, "spin_orbit_coupling_included": false, "bare_ionisation_energy_eV": 6.01, "bare_electron_affinity_eV": 4.08}, "film": {"formula": "BaMg2Sb2", "space_group": "P-3m1", "lattice_lengths_A": [4.776, 4.776, 8.149], "face": "(0001)", "cells_in_the_ending": 1, "outer_planes_before_relaxing": "Mg, Sb at 0.9 Å", "on_the_relaxed_bare_face": "each element's outermost atom lies at a depth of 0.0 Å for Mg, 0.6 Å for Sb and 2.9 Å for Ba", "note": "The lattice lengths are the unstrained crystal's, and the bare levels the strained film's.", "hse06_gap_eV": 1.17, "r2scan_rvv10_gap_without_spin_orbit_coupling_eV": 1.16, "spin_orbit_coupling_included": true, "bare_ionisation_energy_eV": 4.04, "bare_electron_affinity_eV": 2.87}, "fit": "8 cells of BaMg₂Sb₂(0001) on 4 of Sc₂S₃(001), with [14-50] along [3-10], in 153.4 Å² and 280 atoms; the film is strained by +1.3% and −4.2% in the plane and +1.1% along its normal", "values": {"valence_offset_eV": 1.67, "conduction_offset_eV": 0.91, "work_of_separation_J_per_m2": 0.7, "shortest_distance_across_A": 2.47, "interface_dipole_eV": -0.3, "alignment": "staggered (type II), with the lower conduction edge in Sc₂S₃ and the higher valence edge in BaMg₂Sb₂"}, "standard_errors": {"valence_offset_eV": 0.2, "conduction_offset_eV": 0.2, "interface_dipole_eV": 0.2}, "definitions": {"valence_offset_eV": "The film's valence edge less the substrate's.", "conduction_offset_eV": "The film's conduction edge less the substrate's.", "work_of_separation_J_per_m2": "The energy to part the interface into two relaxed slabs, with the film still strained.", "shortest_distance_across_A": "The shortest distance between an atom of the substrate and one of the film.", "interface_dipole_eV": "How far joining raises the film's levels against the substrate's, from where a common vacuum level puts them.", "standard_errors": "Rough allowances for tied endings, a field in a slab, charge in r²SCAN's bands or a semimetal's gap on the k-mesh. They aren't statistical, and leave out the method's own error."}, "search": ["the learned potential PET-MAD, with D3's dispersion, relaxed 32 placings, and has a work of separation of 0.80 J/m² for this one", "Sc₂S₃ ends, before relaxing and in one cell of its face, in ScS₂, Sc₂S₂ at 1.8 Å", "BaMg₂Sb₂ ends, before relaxing and in one cell of its face, in Mg, Sb at 0.9 Å"], "other_endings": [], "bonding": "shortest distance across 2.47 Å (Mg–S, the film's atom first); contacts within 1.17 times their covalent radii and 0.7 Å of both atoms' shortest: Mg–S 4.6 per nm² at 2.47–2.79 Å, Sb–Sc 2.6 per nm² at 3.04–3.13 Å, Mg–Sc 1.3 per nm² at 3.12–3.42 Å", "structure": {"cell_A": [[-2.191, 12.036, 0.0], [-12.741, 0.0, 0.0], [0.0, 0.0, 60.48]], "symbols": "Sc S S Sc S S Sc S S Sc Sc S S Sc S S Sc S S Sc Sc S S Sc S S Sc S S Sc Sc S S Sc S S Sc S S Sc Sc S S Sc S S Sc S S Sc Sc S S Sc S S Sc S S Sc Sc S S Sc S S Sc S S Sc Sc S S Sc S S Sc S S Sc Sc S S Sc S S Sc S S Sc Sc S S Sc S S Sc S S Sc Sc S S Sc S S Sc S S Sc Sc S S Sc S S Sc S S Sc Sc S S Sc S S Sc S S Sc Sc S S Sc S S Sc S S Sc Sc S S Sc S S Sc S S Sc Sc S S Sc S S Sc S S Sc Mg Sb Ba Sb Mg Mg Sb Ba Sb Mg Mg Sb Ba Sb Mg Mg Sb Ba Sb Mg Mg Sb Ba Sb Mg Mg Sb Ba Sb Mg Mg Sb Ba Sb Mg Mg Sb Ba Sb Mg Mg Sb Ba Sb Mg Mg Sb Ba Sb Mg Mg Sb Ba Sb Mg Mg Sb Ba Sb Mg Mg Sb Ba Sb Mg Mg Sb Ba Sb Mg Mg Sb Ba Sb Mg Mg Sb Ba Sb Mg Mg Sb Ba Sb Mg Mg Sb Ba Sb Mg Mg Sb Ba Sb Mg Mg Sb Ba Sb Mg Mg Sb Ba Sb Mg Mg Sb Ba Sb Mg Mg Sb Ba Sb Mg Mg Sb Ba Sb Mg", "substrate_atoms": 160, "positions_from_the_learned_potential_A": [[-6.42, 9.03, 8.06], [-4.45, 10.45, 7.79], [-8.39, 7.61, 7.8], [-3.24, 9.03, 9.53], [-5.37, 7.52, 9.66], [-7.48, 10.53, 9.66], [-3.19, 0.0, 9.57], [-8.52, 7.59, 11.4], [-4.32, 10.47, 11.4], [-6.42, 9.03, 11.51], [-3.24, 9.03, 13.28], [-7.49, 10.47, 13.33], [-5.35, 7.59, 13.33], [-4.28, 6.02, 15.07], [-4.27, 10.48, 15.12], [-8.57, 7.57, 15.12], [-6.42, 9.03, 15.17], [-5.29, 7.5, 16.91], [-7.55, 10.55, 16.91], [-3.24, 9.03, 16.97], [-4.28, 6.02, 18.79], [-8.6, 7.54, 18.85], [-4.24, 10.51, 18.85], [-7.47, 6.02, 20.58], [-7.53, 10.58, 20.63], [-5.32, 7.48, 20.63], [-9.61, 9.03, 20.69], [-4.31, 10.6, 22.42], [-8.54, 7.46, 22.42], [-4.28, 6.02, 22.48], [-7.47, 6.0, 24.25], [-5.36, 7.44, 24.29], [-7.52, 10.65, 24.37], [-6.44, 9.02, 26.02], [-8.41, 7.46, 26.18], [-4.35, 10.52, 26.08], [-6.42, 0.06, 26.22], [-7.49, 10.53, 27.84], [-5.23, 7.6, 27.72], [-5.34, 11.83, 27.92], [-2.14, 3.01, 8.06], [-12.91, 4.43, 7.79], [-4.11, 1.59, 7.8], [-11.7, 3.01, 9.53], [-1.09, 1.5, 9.66], [-3.2, 4.52, 9.66], [-1.1, 6.02, 9.57], [-4.24, 1.57, 11.4], [-12.78, 4.45, 11.4], [-2.14, 3.01, 11.51], [-11.7, 3.01, 13.28], [-3.21, 4.45, 13.33], [-1.07, 1.57, 13.33], [-0.0, 0.0, 15.07], [-12.73, 4.47, 15.12], [-4.29, 1.55, 15.12], [-2.14, 3.01, 15.17], [-1.01, 1.48, 16.91], [-3.27, 4.54, 16.91], [-11.7, 3.01, 16.97], [-0.0, 0.0, 18.79], [-4.32, 1.53, 18.85], [-12.7, 4.49, 18.85], [-3.19, 0.0, 20.58], [-3.24, 4.56, 20.63], [-1.04, 1.46, 20.63], [-5.33, 3.01, 20.69], [-12.77, 4.58, 22.42], [-4.26, 1.44, 22.42], [-0.0, 0.0, 22.48], [-3.2, 0.03, 24.27], [-1.1, 1.45, 24.38], [-3.13, 4.51, 24.34], [-2.13, 2.99, 26.21], [-4.2, 1.43, 26.28], [-12.82, 4.6, 26.32], [-4.23, 5.98, 26.06], [-3.17, 4.55, 27.97], [-1.14, 1.34, 27.92], [-1.21, 6.22, 27.88], [-12.79, 9.03, 8.06], [-10.82, 10.45, 7.79], [-2.02, 7.61, 7.8], [-9.61, 9.03, 9.53], [-11.74, 7.52, 9.66], [-13.85, 10.53, 9.66], [-9.56, 0.0, 9.57], [-2.15, 7.59, 11.4], [-10.69, 10.47, 11.4], [-12.79, 9.03, 11.51], [-9.61, 9.03, 13.28], [-13.86, 10.47, 13.33], [-11.72, 7.59, 13.33], [-10.65, 6.02, 15.07], [-10.64, 10.48, 15.12], [-2.2, 7.57, 15.12], [-12.79, 9.03, 15.17], [-11.66, 7.5, 16.91], [-13.92, 10.55, 16.91], [-9.61, 9.03, 16.97], [-10.65, 6.02, 18.79], [-2.23, 7.54, 18.85], [-10.61, 10.51, 18.85], [-1.1, 6.02, 20.58], [-13.9, 10.58, 20.63], [-11.69, 7.48, 20.63], [-3.24, 9.03, 20.69], [-10.68, 10.6, 22.42], [-2.17, 7.46, 22.42], [-10.65, 6.02, 22.48], [-13.8, 5.99, 24.26], [-11.69, 7.42, 24.36], [-13.83, 10.58, 24.28], [-12.76, 9.03, 26.03], [-2.15, 7.52, 26.04], [-10.75, 10.59, 26.17], [-2.21, 11.96, 26.12], [-13.87, 10.38, 27.82], [-11.79, 7.55, 27.9], [-11.96, 12.0, 27.86], [-8.51, 3.01, 8.06], [-6.54, 4.43, 7.79], [-10.48, 1.59, 7.8], [-5.33, 3.01, 9.53], [-7.46, 1.5, 9.66], [-9.57, 4.52, 9.66], [-7.47, 6.02, 9.57], [-10.61, 1.57, 11.4], [-6.41, 4.45, 11.4], [-8.51, 3.01, 11.51], [-5.33, 3.01, 13.28], [-9.58, 4.45, 13.33], [-7.44, 1.57, 13.33], [-6.37, 0.0, 15.07], [-6.36, 4.47, 15.12], [-10.66, 1.55, 15.12], [-8.51, 3.01, 15.17], [-7.38, 1.48, 16.91], [-9.64, 4.54, 16.91], [-5.33, 3.01, 16.97], [-6.37, 0.0, 18.79], [-10.69, 1.53, 18.85], [-6.33, 4.49, 18.85], [-9.56, 0.0, 20.58], [-9.61, 4.56, 20.63], [-7.41, 1.46, 20.63], [-11.7, 3.01, 20.69], [-6.4, 4.58, 22.42], [-10.63, 1.44, 22.42], [-6.37, -0.0, 22.48], [-9.56, 0.02, 24.26], [-7.48, 1.49, 24.39], [-9.58, 4.58, 24.42], [-8.55, 3.03, 26.18], [-10.68, 1.49, 26.14], [-6.36, 4.48, 26.09], [-10.6, 6.05, 26.25], [-9.31, 4.74, 28.06], [-7.74, 1.46, 27.98], [-7.15, 5.99, 27.83], [-10.41, 4.26, 52.69], [-8.6, 6.27, 52.11], [-11.34, 6.77, 49.78], [-10.32, 4.27, 47.57], [-8.52, 6.27, 46.67], [-10.35, 4.26, 44.66], [-8.56, 6.27, 43.77], [-11.3, 6.77, 41.55], [-10.32, 4.27, 39.33], [-8.52, 6.27, 38.43], [-10.35, 4.26, 36.42], [-8.56, 6.27, 35.52], [-11.3, 6.84, 33.33], [-10.31, 4.14, 31.52], [-8.97, 6.17, 30.37], [-5.9, 5.77, 52.69], [-4.1, 7.77, 52.11], [-6.83, 8.28, 49.78], [-5.81, 5.77, 47.57], [-4.02, 7.78, 46.67], [-5.85, 5.77, 44.66], [-4.06, 7.77, 43.77], [-6.8, 8.28, 41.55], [-5.81, 5.77, 39.33], [-4.02, 7.78, 38.43], [-5.85, 5.77, 36.42], [-4.06, 7.77, 35.52], [-6.8, 8.31, 33.12], [-6.08, 5.72, 30.8], [-4.29, 7.81, 29.99], [-13.37, 11.78, 52.69], [-9.37, 1.76, 52.11], [-12.11, 2.26, 49.78], [-13.28, 11.79, 47.57], [-9.29, 1.76, 46.67], [-13.32, 11.78, 44.66], [-9.33, 1.76, 43.77], [-12.08, 2.26, 41.55], [-13.28, 11.79, 39.33], [-9.29, 1.76, 38.43], [-13.32, 11.78, 36.42], [-9.33, 1.76, 35.52], [-12.05, 2.14, 33.42], [-12.87, 11.96, 30.82], [-8.77, 2.05, 30.26], [-6.67, 1.25, 52.69], [-4.87, 3.26, 52.11], [-7.6, 3.76, 49.78], [-6.58, 1.26, 47.57], [-4.79, 3.26, 46.67], [-6.62, 1.25, 44.66], [-4.83, 3.26, 43.77], [-7.57, 3.76, 41.55], [-6.58, 1.26, 39.33], [-4.79, 3.26, 38.43], [-6.62, 1.25, 36.42], [-4.83, 3.26, 35.52], [-7.5, 3.77, 33.37], [-6.21, 1.42, 31.23], [-4.44, 3.46, 30.03], [-2.17, 2.76, 52.69], [-13.11, 4.76, 52.11], [-3.1, 5.27, 49.78], [-2.08, 2.76, 47.57], [-13.03, 4.77, 46.67], [-2.12, 2.76, 44.66], [-13.06, 4.77, 43.77], [-3.07, 5.27, 41.55], [-2.08, 2.76, 39.33], [-13.03, 4.77, 38.43], [-2.12, 2.76, 36.42], [-13.06, 4.77, 35.52], [-3.18, 5.31, 33.25], [-2.01, 2.75, 31.41], [-12.93, 4.62, 30.74], [-9.64, 8.78, 52.69], [-7.83, 10.78, 52.11], [-10.57, 11.29, 49.78], [-9.55, 8.78, 47.57], [-7.75, 10.79, 46.67], [-9.58, 8.78, 44.66], [-7.79, 10.78, 43.77], [-10.53, 11.29, 41.55], [-9.55, 8.78, 39.33], [-7.75, 10.79, 38.43], [-9.58, 8.78, 36.42], [-7.79, 10.78, 35.52], [-10.41, 11.35, 33.2], [-9.61, 8.81, 31.03], [-7.78, 10.84, 30.27], [-5.13, 10.28, 52.69], [-1.14, 0.25, 52.11], [-3.87, 0.76, 49.78], [-5.04, 10.28, 47.57], [-1.06, 0.25, 46.67], [-5.08, 10.28, 44.66], [-1.09, 0.25, 43.77], [-3.84, 0.75, 41.55], [-5.04, 10.28, 39.33], [-1.06, 0.25, 38.43], [-5.08, 10.28, 36.42], [-1.09, 0.25, 35.52], [-3.74, 0.69, 33.35], [-4.86, 10.5, 30.76], [-0.69, 0.54, 30.21], [-1.4, 7.27, 52.69], [-12.34, 9.28, 52.11], [-2.33, 9.78, 49.78], [-14.05, 7.27, 47.57], [-12.26, 9.28, 46.67], [-1.35, 7.27, 44.66], [-12.29, 9.28, 43.77], [-2.3, 9.78, 41.55], [-14.05, 7.27, 39.33], [-12.26, 9.28, 38.43], [-1.35, 7.27, 36.42], [-12.29, 9.28, 35.52], [-2.19, 9.81, 33.05], [-1.45, 7.19, 30.76], [-12.31, 9.15, 29.85]], "relaxed_positions_A": [[-6.42, 9.03, 8.06], [-4.45, 10.45, 7.79], [-8.39, 7.61, 7.8], [-3.24, 9.03, 9.53], [-5.37, 7.52, 9.66], [-7.48, 10.53, 9.66], [-3.19, 0.0, 9.57], [-8.52, 7.59, 11.4], [-4.32, 10.47, 11.4], [-6.42, 9.03, 11.51], [-3.24, 9.03, 13.28], [-7.49, 10.47, 13.33], [-5.35, 7.59, 13.33], [-4.28, 6.02, 15.07], [-4.27, 10.48, 15.12], [-8.57, 7.57, 15.12], [-6.42, 9.03, 15.17], [-5.29, 7.5, 16.91], [-7.55, 10.55, 16.91], [-3.24, 9.03, 16.97], [-4.28, 6.02, 18.79], [-8.6, 7.54, 18.85], [-4.24, 10.51, 18.85], [-7.47, 6.02, 20.58], [-7.53, 10.58, 20.63], [-5.32, 7.48, 20.63], [-9.61, 9.03, 20.69], [-4.31, 10.6, 22.42], [-8.54, 7.46, 22.42], [-4.28, 6.02, 22.48], [-7.47, 6.0, 24.26], [-5.37, 7.44, 24.28], [-7.53, 10.65, 24.36], [-6.44, 9.02, 26.02], [-8.41, 7.46, 26.18], [-4.36, 10.52, 26.07], [-6.42, 0.06, 26.23], [-7.49, 10.52, 27.84], [-5.23, 7.61, 27.71], [-5.34, 11.81, 27.94], [-2.14, 3.01, 8.06], [-12.91, 4.43, 7.79], [-4.11, 1.59, 7.8], [-11.7, 3.01, 9.53], [-1.09, 1.5, 9.66], [-3.2, 4.52, 9.66], [-1.1, 6.02, 9.57], [-4.24, 1.57, 11.4], [-12.78, 4.45, 11.4], [-2.14, 3.01, 11.51], [-11.7, 3.01, 13.28], [-3.21, 4.45, 13.33], [-1.07, 1.57, 13.33], [0.0, 0.0, 15.07], [-12.73, 4.47, 15.12], [-4.29, 1.55, 15.12], [-2.14, 3.01, 15.17], [-1.01, 1.48, 16.91], [-3.27, 4.54, 16.91], [-11.7, 3.01, 16.97], [0.0, 0.0, 18.79], [-4.32, 1.53, 18.85], [-12.7, 4.49, 18.85], [-3.19, 0.0, 20.58], [-3.24, 4.56, 20.63], [-1.04, 1.46, 20.63], [-5.33, 3.01, 20.69], [-12.77, 4.58, 22.42], [-4.26, 1.44, 22.42], [0.0, 0.0, 22.48], [-3.21, 0.03, 24.29], [-1.11, 1.45, 24.36], [-3.14, 4.52, 24.32], [-2.13, 2.99, 26.22], [-4.2, 1.43, 26.28], [-12.81, 4.6, 26.3], [-4.22, 5.97, 26.07], [-3.16, 4.56, 27.95], [-1.15, 1.34, 27.92], [-1.2, 6.22, 27.89], [-12.79, 9.03, 8.06], [-10.82, 10.45, 7.79], [-2.02, 7.61, 7.8], [-9.61, 9.03, 9.53], [-11.74, 7.52, 9.66], [-13.85, 10.53, 9.66], [-9.56, 0.0, 9.57], [-2.15, 7.59, 11.4], [-10.69, 10.47, 11.4], [-12.79, 9.03, 11.51], [-9.61, 9.03, 13.28], [-13.86, 10.47, 13.33], [-11.72, 7.59, 13.33], [-10.65, 6.02, 15.07], [-10.64, 10.48, 15.12], [-2.2, 7.57, 15.12], [-12.79, 9.03, 15.17], [-11.66, 7.5, 16.91], [-13.92, 10.55, 16.91], [-9.61, 9.03, 16.97], [-10.65, 6.02, 18.79], [-2.23, 7.54, 18.85], [-10.61, 10.51, 18.85], [-1.1, 6.02, 20.58], [-13.9, 10.58, 20.63], [-11.69, 7.48, 20.63], [-3.24, 9.03, 20.69], [-10.68, 10.6, 22.42], [-2.17, 7.46, 22.42], [-10.65, 6.02, 22.48], [-13.8, 5.99, 24.28], [-11.69, 7.42, 24.35], [-13.83, 10.58, 24.27], [-12.76, 9.04, 26.02], [-2.15, 7.52, 26.04], [-10.75, 10.59, 26.16], [-2.21, 11.96, 26.11], [-13.9, 10.39, 27.79], [-11.79, 7.57, 27.89], [-11.97, 12.0, 27.87], [-8.51, 3.01, 8.06], [-6.54, 4.43, 7.79], [-10.48, 1.59, 7.8], [-5.33, 3.01, 9.53], [-7.46, 1.5, 9.66], [-9.57, 4.52, 9.66], [-7.47, 6.02, 9.57], [-10.61, 1.57, 11.4], [-6.41, 4.45, 11.4], [-8.51, 3.01, 11.51], [-5.33, 3.01, 13.28], [-9.58, 4.45, 13.33], [-7.44, 1.57, 13.33], [-6.37, 0.0, 15.07], [-6.36, 4.47, 15.12], [-10.66, 1.55, 15.12], [-8.51, 3.01, 15.17], [-7.38, 1.48, 16.91], [-9.64, 4.54, 16.91], [-5.33, 3.01, 16.97], [-6.37, 0.0, 18.79], [-10.69, 1.53, 18.85], [-6.33, 4.49, 18.85], [-9.56, 0.0, 20.58], [-9.61, 4.56, 20.63], [-7.41, 1.46, 20.63], [-11.7, 3.01, 20.69], [-6.4, 4.58, 22.42], [-10.63, 1.44, 22.42], [-6.37, 0.0, 22.48], [-9.56, 0.03, 24.27], [-7.48, 1.48, 24.38], [-9.58, 4.58, 24.4], [-8.56, 3.04, 26.19], [-10.68, 1.49, 26.14], [-6.35, 4.48, 26.09], [-10.6, 6.05, 26.26], [-9.3, 4.74, 28.04], [-7.75, 1.45, 27.98], [-7.15, 5.99, 27.85], [-10.4, 4.27, 52.7], [-8.59, 6.27, 52.12], [-11.33, 6.78, 49.79], [-10.31, 4.27, 47.58], [-8.51, 6.28, 46.68], [-10.35, 4.27, 44.68], [-8.55, 6.27, 43.78], [-11.3, 6.78, 41.56], [-10.31, 4.27, 39.34], [-8.51, 6.28, 38.44], [-10.35, 4.27, 36.43], [-8.55, 6.27, 35.54], [-11.28, 6.83, 33.38], [-10.31, 4.15, 31.5], [-8.94, 6.18, 30.4], [-5.89, 5.77, 52.7], [-4.09, 7.78, 52.12], [-6.82, 8.28, 49.79], [-5.8, 5.77, 47.58], [-4.01, 7.78, 46.68], [-5.84, 5.77, 44.68], [-4.05, 7.78, 43.78], [-6.79, 8.28, 41.56], [-5.8, 5.77, 39.34], [-4.01, 7.78, 38.44], [-5.84, 5.77, 36.43], [-4.05, 7.78, 35.54], [-6.79, 8.31, 33.2], [-6.08, 5.74, 30.78], [-4.26, 7.81, 29.99], [-13.36, 11.79, 52.7], [-9.37, 1.76, 52.12], [-12.1, 2.26, 49.79], [-13.27, 11.79, 47.58], [-9.28, 1.76, 46.68], [-13.31, 11.79, 44.68], [-9.32, 1.76, 43.78], [-12.07, 2.26, 41.56], [-13.27, 11.79, 39.34], [-9.28, 1.76, 38.44], [-13.31, 11.79, 36.43], [-9.32, 1.76, 35.54], [-12.03, 2.16, 33.45], [-12.88, 11.92, 30.81], [-8.81, 2.05, 30.29], [-6.67, 1.26, 52.7], [-4.86, 3.26, 52.12], [-7.59, 3.77, 49.79], [-6.57, 1.26, 47.58], [-4.78, 3.27, 46.68], [-6.61, 1.26, 44.68], [-4.82, 3.27, 43.78], [-7.56, 3.77, 41.56], [-6.57, 1.26, 39.34], [-4.78, 3.27, 38.44], [-6.61, 1.26, 36.43], [-4.82, 3.27, 35.54], [-7.49, 3.77, 33.39], [-6.22, 1.4, 31.2], [-4.46, 3.43, 30.08], [-2.16, 2.76, 52.7], [-13.1, 4.77, 52.12], [-3.09, 5.27, 49.79], [-2.07, 2.76, 47.58], [-13.02, 4.77, 46.68], [-2.11, 2.76, 44.68], [-13.05, 4.77, 43.78], [-3.06, 5.27, 41.56], [-2.07, 2.76, 39.34], [-13.02, 4.77, 38.44], [-2.11, 2.76, 36.43], [-13.05, 4.77, 35.54], [-3.13, 5.29, 33.33], [-2.0, 2.77, 31.39], [-12.9, 4.63, 30.73], [-9.63, 8.78, 52.7], [-7.82, 10.79, 52.12], [-10.56, 11.29, 49.79], [-9.54, 8.78, 47.58], [-7.74, 10.79, 46.68], [-9.57, 8.78, 44.68], [-7.78, 10.79, 43.78], [-10.52, 11.29, 41.56], [-9.54, 8.78, 39.34], [-7.74, 10.79, 38.44], [-9.57, 8.78, 36.43], [-7.78, 10.79, 35.54], [-10.41, 11.35, 33.25], [-9.58, 8.8, 31.05], [-7.78, 10.83, 30.27], [-5.12, 10.28, 52.7], [-1.13, 0.26, 52.12], [-3.86, 0.76, 49.79], [-5.03, 10.29, 47.58], [-1.05, 0.26, 46.68], [-5.07, 10.28, 44.68], [-1.08, 0.26, 43.78], [-3.83, 0.76, 41.56], [-5.03, 10.29, 39.34], [-1.05, 0.26, 38.44], [-5.07, 10.28, 36.43], [-1.08, 0.26, 35.54], [-3.74, 0.71, 33.36], [-4.86, 10.5, 30.75], [-0.69, 0.54, 30.22], [-1.39, 7.28, 52.7], [-12.33, 9.28, 52.12], [-2.32, 9.79, 49.79], [-14.04, 7.28, 47.58], [-12.25, 9.29, 46.68], [-1.34, 7.28, 44.68], [-12.28, 9.28, 43.78], [-2.29, 9.79, 41.56], [-14.04, 7.28, 39.34], [-12.25, 9.29, 38.44], [-1.34, 7.28, 36.43], [-12.28, 9.28, 35.54], [-2.2, 9.81, 33.14], [-1.46, 7.18, 30.76], [-12.27, 9.13, 29.91]], "largest_force_eV_per_A": 0.011}, "notes_on_the_results": {"warnings": ["In r²SCAN's narrower gaps the two crystals' bands overlap, so charge that passes between them may make the offsets too small."]}, "run_times": ["structure search with the learned potential PET-MAD and D3 (280 atoms): 364 s on 16 vCPUs (AMD EPYC).", "r²SCAN+rVV10 potentials and edges of a bulk crystal in our DFT code, 2 runs (5 to 20 atoms): 6 s each on 16 vCPUs (AMD EPYC).", "HSE06 band edges of a bulk crystal in our DFT code (20 atoms): 10 s on 60 vCPUs (AMD EPYC).", "HSE06 band edges of a bulk crystal in our DFT code (5 atoms): 8 s on 16 vCPUs (AMD EPYC).", "r²SCAN+rVV10 relaxation of a slab in our DFT code, 3 runs (120 to 280 atoms): 95 to 1,468 s each on 16 vCPUs (AMD EPYC, Intel Xeon).", "r²SCAN+rVV10 single point of a slab in our DFT code, 3 runs (120 to 280 atoms): 83 to 469 s each on 16 vCPUs (AMD EPYC)."]}